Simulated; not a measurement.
{"formula": "Ba2MoN3", "space_group": "P-1", "property": "elastic stiffness", "method": {"name": "r²SCAN, from the stresses under strains of about 1% with the atoms relaxed, at 0 K", "program": "dft", "known_error": "In our tests of r²SCAN on semiconductors and insulators without moments, the bulk modulus was typically 6% from the measured one (167 crystals), and the shear modulus 4%, mostly too high (57)."}, "notes": ["The constants are the independent ones, in Voigt's notation, with x along a and y in the plane of a and b.", "The first three moduli are a polycrystal's, as Hill's means of Reuss's and Voigt's bounds, and they give the sound speeds and the Debye temperature. The hydrostatic bulk modulus is a single crystal's, in the limit of zero pressure. The minimum conductivity is Cahill's estimate of what vibrations alone would carry in the same solid fully disordered, at high temperature, and isn't the crystal's.", "An elastically stable crystal can still have unstable vibrations."], "values": {"bulk_modulus_GPa": 78.1, "shear_modulus_GPa": 32.0, "young_modulus_GPa": 84.4, "poisson_ratio": 0.32, "elastically_stable": true, "elastic_constants_GPa": {"C11": 105, "C12": 54.9, "C13": 49.2, "C22": 139, "C23": 58.1, "C33": 148, "C44": 37.4, "C55": 29.9, "C66": 24.6, "C14": 2.7, "C15": -4.6, "C16": -7.0, "C24": -1.8, "C25": 2.1, "C26": 6.5, "C34": 10.6, "C35": -3.7, "C36": 2.3, "C45": -0.5, "C46": -0.4, "C56": -4.1}, "density_g_per_cm3": 5.84, "hydrostatic_bulk_modulus_GPa": 76.6, "bulk_modulus_bounds_GPa": [76.6, 79.5], "shear_modulus_bounds_GPa": [30.3, 33.6], "universal_anisotropy_index": 0.59, "bulk_over_shear_modulus": 2.44, "young_moduli_along_x_y_z_GPa": [72.3, 96.3, 112], "linear_compressibilities_along_x_y_z_per_TPa": [6.42, 3.11, 3.52], "longitudinal_sound_speed_km_per_s": 4.55, "transverse_sound_speed_km_per_s": 2.34, "mean_sound_speed_km_per_s": 2.62, "debye_temperature_K": 290, "minimum_lattice_thermal_conductivity_W_per_m_K": 0.71}, "structure": {"cell": {"a": 6.201, "b": 6.446, "c": 7.196, "alpha": 72.34, "beta": 67.64, "gamma": 63.36}, "sites": [["Ba", "2i", 0.0799, 0.1911, 0.1804], ["Ba", "2i", 0.3411, 0.5666, 0.2958], ["Mo", "2i", 0.3571, 0.059, 0.6864], ["N", "2i", 0.1148, 0.3506, 0.7446], ["N", "2i", 0.3165, 0.9107, 0.4967], ["N", "2i", 0.4142, 0.8374, 0.9082]], "relaxed_in": "r²SCAN", "starting_structure": "a guess, made by putting other elements into a known structure and scaling its cell"}, "ground_state": {"method": "r²SCAN", "program": "dft", "energy_above_hull_meV_per_atom": 0, "magnetic_order": "none"}, "notes_on_the_results": {"notes": ["The remaining notes are on the crystal's structure and ground state.", "At its size, the gap in r²SCAN is typically 20 to 40% too narrow, by our tests, and can be under half the real one."]}, "run_times": {"this_property": ["r²SCAN relaxation in a fixed cell for the elastic constants, 13 runs (12 atoms, 245 k-points): from 23 s (4 steps) to 88 s (7 steps) on 16 vCPUs, summing to 8.8 min."]}}